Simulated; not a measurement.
{"series": "Pairs of an interstitial O with a defect between the sites in SiGe ordered as zinc blende, at the charge +1", "what_changes": "the partner", "about": "These values are gathered from the members' own records, and the series may have further members that aren't given here. A pair of members is compared in the methods that have both. The methods disagree on it if two put it in opposite orders, each by more than any stated margin, and it's otherwise too close to tell if one is within that margin. Signs are counted likewise. A percentage is null where the mean size is within the margin. Agreement between methods doesn't show that they're right.", "quantities": [{"quantity": "the relaxation volume with the Fermi level tied to the conduction band's edge, in Å³", "methods_and_checks": ["Plane-wave PAW DFT, from supercells' stresses, with each method on its own lattice. Against measurements, and as a share of their mean size, HSE06 missed the volumes of 12 dopants in Si, Ge, GaAs and diamond by 20% on average, the pressure shifts of 16 levels in Si, Ge, GaAs and InP by 19%, and the traceless dipoles of 6 defects in Si and diamond by 26%, with every clear sign right. Most of those levels' shifts are largely the band's own. No other host was checked, and so no oxide or nitride."], "members": [{"member": "an interstitial F", "HSE06": 20.6, "DD-r²SCAN": 20.4, "r²SCAN": 20.4}, {"member": "an interstitial H", "HSE06": 13.8, "DD-r²SCAN": 13.9, "r²SCAN": 14.0}], "agreement": {"margin": 0.7, "all methods": {"on_each_member's_sign": {"agree": 2, "disagree": 0}, "on_each_pair's_order": {"agree": 1, "disagree": 0}}, "DD-r²SCAN against HSE06": {"on_each_member's_sign": {"agree": 2, "disagree": 0}, "on_each_pair's_order": {"agree": 1, "disagree": 0}, "mean_difference": -0.05, "mean_absolute_difference_as_percent_of_the_mean_size": 0.9, "mean_absolute_difference_in_changes_between_members_as_percent_of_their_mean_size": 4.4}, "r²SCAN against HSE06": {"on_each_member's_sign": {"agree": 2, "disagree": 0}, "on_each_pair's_order": {"agree": 1, "disagree": 0}, "mean_difference": 0.0, "mean_absolute_difference_as_percent_of_the_mean_size": 1.2, "mean_absolute_difference_in_changes_between_members_as_percent_of_their_mean_size": 5.9}}}]}